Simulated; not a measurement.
{"material": "Fm-3m TbTe(100) on I4/mmm K₂MgH₄(001)", "family": "metals on semiconductors and insulators", "design": {"substrate": "K2MgH4", "film": "TbTe", "fit": 1}, "method": "One abrupt interface between two stoichiometric slabs in vacuum, at 0 K, with the film strained to the substrate. Indices are on the axes of each space group's standard setting. Each crystal was relaxed beforehand in r²SCAN+rVV10 in VASP. The learned potential PET-MAD ranked its faces and endings, and with D3 chose the arrangement, and but for magnetic metals and some other magnets set the film's thinning and inner displacements and each slab's far face, which DFT holds as they are. r²SCAN+rVV10 in our DFT code (PAW, 480 eV, dipole correction) relaxed up to 6 Å on each side of the interface, and the same atoms of each slab alone, for up to three pairs of endings. The values are those of the pair with the highest work of separation less the cost of its two cuts, which is the potential's less what the bare slabs gain in DFT. Band edges are those of the unstrained bulk crystals in HSE06, plus any spin–orbit shift, lined up by the atoms' potentials in each slab's middle, and followed to the interface along any field there.", "check_against_measurements": {"summary": "The barriers were compared with published measurements on 249 pairs, whatever face was measured and with a pair's two barriers related by its measured gap, and were 0.45 eV off for electrons and 0.53 for holes (root mean square), with the largest misses on wide gaps. Their differences between two substrates under one metal beat predicting none, though for electrons only narrowly without the gaps of over 5 eV, but those between two metals on one substrate didn't: they were 0.44 eV off against 0.38, though 70% of those measured at 0.2 eV or more had the right sign. The works were compared with those of 62 pairs, mostly from liquid drops on ceramics or glass and then raised by 28% (the median by which the solid metals' calculated surface energies exceed their liquids' measured surface tensions), and were 0.76 J/m² too high on average, most of all on nitrides, SiC and diamond, and their differences were worse than predicting none (1.04 against 0.54 J/m²). The dipole is unchecked. Where two metals' barriers were calculated to differ by 0.65 eV or more, the measured difference was typically a third of that, so a ranking of metals is the calculation's, and may not hold in real contacts. The 25 electron barriers that were calculated at 0.6 eV or less, with 1.5 eV or more for holes, were 0.5 eV too low on average. About a fifth of the library was added after this comparison: most of its magnets, ordered alloys and semimetals, every crystal of over 24 atoms, and those with Pr, Nd or a noble gas. Eleven electron barriers with those metals, seven of them Cr's, were then 0.77 eV off, or 0.43 without Cr on BN, which was 2.2 eV too low. Three more were stopped unfinished.", "properties": {"electron barrier": {"bar": "missed, with an error in a change of substrate of 0.63 eV, against a bar of 0.40 and 1.31 for predicting no change", "least_change_taken_as_resolved": "0.65 eV"}, "hole barrier": {"bar": "missed, with an error in a change of substrate of 0.80 eV, against a bar of 0.40 and 1.71 for predicting no change", "least_change_taken_as_resolved": "0.8 eV"}}, "failed": {"a barrier's change between two metals on one substrate": "an error of 0.44 eV, against a bar of 0.40 and 0.38 for predicting no change", "work of separation": "an error in a change of 1.04 J/m², against a bar of 0.45 and 0.54 for predicting no change"}}, "known_limit": "Against measurements of liquid metals on crystals with a gap, this method's works of separation did worse than predicting no change. They are those of ideal, clean faces, and can be many times the measured ones, above all on diamond, SiC and nitrides. Where our DFT code holds a lanthanide's 4f shell in the core, it uses pslibrary's PAW files with an added f projector. That projector was set by agreement with VASP, so a repeat in VASP isn't wholly independent. Our DFT code often warns that a k-mesh, which is shifted off Γ, lacks the crystal's symmetry. For 107 bulk crystals with that warning, the HSE06 gaps were within 0.1 eV of VASP's. Its effect on the slabs is untested.", "warnings": ["The 4f electrons of Tb are held in the core, as for a trivalent atom, by pslibrary's PAW files with an added f projector that was set by agreement with VASP.", "Nothing tests how far the two crystals would react in time, or whether this interface could be grown. Other faces, endings or oxygen contents can give very different values."], "caution": "Some of these results are doubtful; see the notes after them.", "substrate": {"formula": "K2MgH4", "space_group": "I4/mmm", "lattice_lengths_A": [3.986, 3.986, 13.451], "face": "(001)", "cells_in_the_ending": 1, "outer_planes_before_relaxing": "KH, MgH₂ at 2.0 Å", "on_the_relaxed_bare_face": "each element's outermost atom lies at a depth of 0.0 Å for H, 0.0 Å for K and 2.0 Å for Mg", "hse06_gap_eV": 4.55, "r2scan_rvv10_gap_without_spin_orbit_coupling_eV": 4.06, "spin_orbit_coupling_included": false, "bare_ionisation_energy_eV": 4.19, "bare_electron_affinity_eV": -0.36}, "film": {"formula": "TbTe", "space_group": "Fm-3m", "lattice_lengths_A": [6.145, 6.145, 6.145], "face": "(100)", "cells_in_the_ending": 1, "outer_planes_before_relaxing": "TbTe, TbTe at 3.1 Å", "on_the_relaxed_bare_face": "each element's outermost atom lies at a depth of 0.0 Å for Te and 0.5 Å for Tb", "note": "The lattice lengths are the unstrained crystal's, and the bare levels the strained film's.", "bare_work_function_eV": 3.03}, "fit": "4 cells of TbTe(100) on 5 of K₂MgH₄(001), with [01-1] along [2-10], in 79.4 Å² and 137 atoms; the film is strained by +2.6% and +2.6% in the plane and −0.5% along its normal", "values": {"electron_barrier_eV": 0.74, "hole_barrier_eV": 3.81, "work_of_separation_J_per_m2": 0.36, "shortest_distance_across_A": 2.19, "interface_dipole_eV": 2.66}, "standard_errors": {}, "definitions": {"electron_barrier_eV": "The substrate's conduction edge less the Fermi level.", "hole_barrier_eV": "The Fermi level less the substrate's valence edge.", "work_of_separation_J_per_m2": "The energy to part the interface into two relaxed slabs, with the film still strained.", "shortest_distance_across_A": "The shortest distance between an atom of the substrate and one of the film.", "interface_dipole_eV": "How far joining raises the film's levels against the substrate's, from where a common vacuum level puts them."}, "search": ["the learned potential PET-MAD, with D3's dispersion, relaxed 32 placings, and has a work of separation of 0.41 J/m² for this one", "K₂MgH₄ ends, before relaxing and in one cell of its face, in KH, MgH₂ at 2.0 Å", "TbTe ends, before relaxing and in one cell of its face, in TbTe, TbTe at 3.1 Å", "the potential has no spin, and was given Y in place of Tb"], "other_endings": [], "bonding": "shortest distance across 2.19 Å (Tb–H, the film's atom first); contacts within 1.17 times their covalent radii and 0.7 Å of both atoms' shortest: Tb–H 2.5 per nm² at 2.19–2.21 Å, Te–K 7.6 per nm² at 3.39–3.84 Å, Tb–K 2.5 per nm² at 3.93–3.95 Å", "structure": {"cell_A": [[3.986, 7.972, 0.0], [-7.972, 3.986, 0.0], [0.0, 0.0, 44.8]], "symbols": "H K Mg H H K H H K Mg H H K H H K Mg H H K H H K Mg H H K H H K Mg H H K H H K Mg H H K H H K Mg H H K H H K Mg H H K H H K Mg H H K H H K Mg H H K H H K Mg H H K H H K Mg H H K H H K Mg H H K H H K Mg H H K H H K Mg H H K H Tb Te Tb Te Tb Te Tb Te Tb Te Tb Te Tb Te Tb Te Tb Te Tb Te Tb Te Tb Te Tb Te Tb Te Tb Te Tb Te", "substrate_atoms": 105, "positions_from_the_learned_potential_A": [[-3.99, 3.98, 7.23], [-2.0, 5.97, 7.26], [-3.99, 3.99, 9.2], [-2.0, 3.99, 9.22], [-3.98, 5.98, 9.22], [-2.0, 5.98, 11.14], [-3.99, 3.98, 11.21], [-1.99, 5.98, 13.91], [-3.99, 3.99, 13.96], [-1.99, 5.98, 15.91], [-3.99, 5.98, 15.91], [-1.99, 3.99, 15.91], [-3.99, 3.99, 17.86], [-1.99, 5.98, 17.91], [-4.0, 3.92, 20.55], [-1.99, 5.97, 20.64], [-3.98, 3.97, 22.41], [-2.06, 3.98, 22.67], [-3.98, 5.9, 22.65], [-1.97, 6.02, 24.78], [-0.9, 8.09, 26.16], [-3.99, 7.97, 7.23], [-2.0, 9.96, 7.26], [-3.99, 7.97, 9.2], [-2.0, 7.98, 9.22], [-3.98, 9.97, 9.22], [-2.0, 9.96, 11.14], [-3.99, 7.97, 11.21], [-1.99, 9.97, 13.91], [-3.99, 7.97, 13.96], [-1.99, 9.97, 15.91], [-3.99, 9.97, 15.91], [-1.99, 7.97, 15.91], [-3.99, 7.97, 17.86], [-1.99, 9.97, 17.91], [-3.94, 7.92, 20.64], [-2.07, 9.97, 20.62], [-3.99, 7.95, 22.6], [-1.92, 8.0, 22.65], [-4.0, 9.97, 22.58], [-2.16, 9.9, 24.68], [-3.25, 4.11, 26.13], [3.98, 7.97, 7.23], [-5.98, 5.97, 7.26], [3.98, 7.97, 9.2], [-5.98, 3.99, 9.22], [0.0, 1.99, 9.22], [-5.99, 5.98, 11.14], [3.98, 7.97, 11.21], [-5.98, 5.98, 13.91], [-7.97, 3.99, 13.96], [-5.98, 5.98, 15.91], [0.0, 1.99, 15.91], [-5.98, 3.99, 15.91], [-7.97, 3.99, 17.86], [-5.98, 5.98, 17.91], [3.98, 7.97, 20.67], [-6.01, 6.0, 20.64], [-0.01, 0.01, 22.65], [-5.9, 3.97, 22.71], [0.0, 1.99, 22.59], [-5.95, 5.99, 24.66], [-4.02, 7.94, 24.47], [-0.01, 3.98, 7.23], [1.99, 5.97, 7.26], [-0.0, 3.99, 9.2], [1.99, 3.99, 9.22], [0.0, 5.98, 9.22], [1.99, 5.98, 11.14], [-0.0, 3.98, 11.21], [1.99, 5.98, 13.91], [0.0, 3.99, 13.96], [1.99, 5.98, 15.91], [0.0, 5.98, 15.91], [-5.98, 7.97, 15.91], [0.0, 3.99, 17.86], [1.99, 5.98, 17.91], [-0.05, 4.03, 20.65], [2.03, 5.95, 20.64], [0.01, 3.99, 22.62], [-5.98, 7.97, 22.54], [-0.0, 6.07, 22.68], [2.02, 5.88, 24.64], [3.96, 7.97, 24.56], [-0.01, 7.97, 7.23], [-2.0, 1.99, 7.26], [-0.0, 7.97, 9.2], [1.99, 7.98, 9.22], [-3.98, 1.99, 9.22], [-2.0, 1.99, 11.14], [-0.0, 7.97, 11.21], [-1.99, 1.99, 13.91], [0.0, 7.97, 13.96], [-1.99, 1.99, 15.91], [-3.99, 1.99, 15.91], [1.99, 7.97, 15.91], [0.0, 7.97, 17.86], [-1.99, 1.99, 17.91], [0.01, 8.03, 20.55], [-1.92, 2.0, 20.62], [0.0, 8.0, 22.41], [1.91, 8.01, 22.71], [-3.99, 2.0, 22.78], [-1.86, 2.1, 24.69], [0.05, 4.0, 24.5], [-2.1, 1.17, 37.06], [-1.1, 8.15, 37.57], [-1.09, 8.16, 34.45], [-2.09, 1.19, 34.16], [1.79, 8.88, 31.07], [-1.26, 8.24, 31.33], [-1.0, 8.09, 28.26], [-2.0, 1.2, 28.0], [-0.11, 5.16, 37.06], [-3.1, 4.16, 37.57], [-3.09, 4.18, 34.45], [-0.09, 5.18, 34.16], [0.06, 5.4, 31.03], [-2.91, 4.09, 31.32], [-3.2, 4.22, 28.25], [-0.07, 5.08, 27.92], [-6.09, 3.17, 37.06], [2.88, 6.15, 37.57], [2.89, 6.17, 34.45], [-6.07, 3.18, 34.16], [-5.96, 3.45, 31.05], [-4.88, 10.05, 31.45], [2.83, 6.18, 28.58], [-6.17, 3.15, 27.96], [-4.1, 7.15, 37.06], [0.89, 2.17, 37.57], [0.9, 2.18, 34.45], [-4.08, 7.17, 34.16], [-4.22, 6.92, 31.01], [0.72, 2.28, 31.45], [0.99, 2.16, 28.57], [-4.09, 7.24, 27.88]], "relaxed_positions_A": [[-3.99, 3.98, 7.23], [-2.0, 5.97, 7.26], [-3.99, 3.99, 9.2], [-2.0, 3.99, 9.22], [-3.98, 5.98, 9.22], [-2.0, 5.98, 11.14], [-3.99, 3.98, 11.21], [-1.99, 5.98, 13.91], [-3.99, 3.99, 13.96], [-1.99, 5.98, 15.91], [-3.99, 5.98, 15.91], [-1.99, 3.99, 15.91], [-3.99, 3.99, 17.86], [-1.99, 5.98, 17.91], [-3.99, 3.93, 20.55], [-1.99, 5.98, 20.7], [-3.97, 3.97, 22.44], [-2.05, 3.96, 22.66], [-3.97, 5.9, 22.66], [-1.98, 6.04, 24.88], [-0.82, 8.12, 26.08], [-3.99, 7.97, 7.23], [-2.0, 9.96, 7.26], [-3.99, 7.97, 9.2], [-2.0, 7.98, 9.22], [-3.98, 9.97, 9.22], [-2.0, 9.96, 11.14], [-3.99, 7.97, 11.21], [-1.99, 9.97, 13.91], [-3.99, 7.97, 13.96], [-1.99, 9.97, 15.91], [-3.99, 9.97, 15.91], [-1.99, 7.97, 15.91], [-3.99, 7.97, 17.86], [-1.99, 9.97, 17.91], [-3.94, 7.93, 20.64], [-2.07, 9.98, 20.68], [-4.0, 7.98, 22.64], [-1.93, 8.01, 22.65], [-4.0, 9.99, 22.57], [-2.17, 9.95, 24.78], [-3.3, 4.05, 26.03], [3.98, 7.97, 7.23], [-5.98, 5.97, 7.26], [3.98, 7.97, 9.2], [-5.98, 3.99, 9.22], [0.0, 1.99, 9.22], [-5.99, 5.98, 11.14], [3.98, 7.97, 11.21], [-5.98, 5.98, 13.91], [-7.97, 3.99, 13.96], [-5.98, 5.98, 15.91], [0.0, 1.99, 15.91], [-5.98, 3.99, 15.91], [-7.97, 3.99, 17.86], [-5.98, 5.98, 17.91], [3.98, 7.98, 20.66], [-6.01, 6.0, 20.69], [-0.01, 0.01, 22.69], [-5.89, 3.97, 22.72], [-0.0, 1.98, 22.56], [-5.91, 5.99, 24.79], [-4.04, 7.99, 24.49], [-0.01, 3.98, 7.23], [1.99, 5.97, 7.26], [-0.0, 3.99, 9.2], [1.99, 3.99, 9.22], [0.0, 5.98, 9.22], [1.99, 5.98, 11.14], [-0.0, 3.98, 11.21], [1.99, 5.98, 13.91], [0.0, 3.99, 13.96], [1.99, 5.98, 15.91], [0.0, 5.98, 15.91], [-5.98, 7.97, 15.91], [0.0, 3.99, 17.86], [1.99, 5.98, 17.91], [-0.05, 4.04, 20.65], [2.02, 5.96, 20.69], [0.02, 3.98, 22.66], [-5.98, 7.98, 22.52], [-0.01, 6.07, 22.69], [1.98, 5.89, 24.76], [3.96, 7.98, 24.56], [-0.01, 7.97, 7.23], [-2.0, 1.99, 7.26], [-0.0, 7.97, 9.2], [1.99, 7.98, 9.22], [-3.98, 1.99, 9.22], [-2.0, 1.99, 11.14], [-0.0, 7.97, 11.21], [-1.99, 1.99, 13.91], [0.0, 7.97, 13.96], [-1.99, 1.99, 15.91], [-3.99, 1.99, 15.91], [1.99, 7.97, 15.91], [0.0, 7.97, 17.86], [-1.99, 1.99, 17.91], [0.0, 8.04, 20.54], [-1.92, 2.0, 20.67], [-0.01, 8.0, 22.44], [1.9, 8.01, 22.7], [-3.99, 2.0, 22.79], [-1.87, 2.08, 24.79], [0.07, 3.95, 24.51], [-2.09, 1.15, 37.07], [-1.09, 8.12, 37.58], [-1.08, 8.14, 34.46], [-2.07, 1.16, 34.17], [1.96, 9.2, 31.1], [-1.04, 8.09, 31.32], [-1.04, 8.14, 28.25], [-1.99, 1.1, 28.04], [-0.09, 5.13, 37.07], [-3.08, 4.13, 37.58], [-3.07, 4.15, 34.46], [-0.08, 5.15, 34.17], [-0.06, 5.06, 31.03], [-3.11, 4.19, 31.31], [-3.12, 4.12, 28.24], [-0.06, 5.13, 27.92], [-6.07, 3.14, 37.07], [2.9, 6.13, 37.58], [2.91, 6.14, 34.46], [-6.06, 3.16, 34.17], [-6.1, 3.08, 31.08], [-5.11, 10.17, 31.45], [2.91, 6.07, 28.58], [-6.14, 3.2, 28.0], [-4.08, 7.12, 37.07], [0.9, 2.14, 37.58], [0.91, 2.16, 34.46], [-4.06, 7.14, 34.17], [-4.08, 7.22, 31.01], [0.97, 2.11, 31.45], [0.92, 2.22, 28.57], [-4.09, 7.14, 27.9]], "largest_force_eV_per_A": 0.056}, "notes_on_the_results": {"warnings": ["The slab of K₂MgH₄ carries a field, by which its levels are put 0.25 eV lower at the interface than in its middle. The values are less sure for that.", "The joined cell has rearranged, moving an atom of H in K₂MgH₄ by 1.7 Å, and another search could end elsewhere.", "The crystals have begun to react or mix, and the values include that. These atoms have lost at least half of their shortest bonds to their own crystal, and are bonded to the other: 2 H of K₂MgH₄ (from Mg to Tb).", "The comparison with measurements had no search of the whole zone, and took every spin–orbit shift from r²SCAN, so it doesn't test how the edges of K₂MgH₄ are found here."]}, "run_times": ["structure search with the learned potential PET-MAD and D3 (137 atoms): 284 s on 16 vCPUs (AMD EPYC).", "r²SCAN+rVV10 potentials and edges of a bulk crystal in our DFT code (7 atoms): 5 s on 16 vCPUs (AMD EPYC).", "HSE06 band edges of a bulk crystal in our DFT code (7 atoms): 7 s on 16 vCPUs (AMD EPYC).", "r²SCAN+rVV10 relaxation of a slab in our DFT code (137 atoms): 1,993 s on 16 vCPUs (Intel Xeon).", "r²SCAN+rVV10 single point of a slab in our DFT code (137 atoms): 3,521 s on 16 vCPUs (Intel Xeon).", "r²SCAN+rVV10 relaxation of a slab in our DFT code, 2 runs (32 to 105 atoms): 51 to 186 s each on 16 vCPUs (AMD EPYC, Intel Xeon).", "r²SCAN+rVV10 single point of a slab in our DFT code, 2 runs (32 to 105 atoms): 35 to 44 s each on 16 vCPUs (AMD EPYC, Intel Xeon).", "HSE06 band edges of K₂MgH₄, at listed points and over the zone, in our DFT code (7 atoms): 14 s on 16 vCPUs (AMD EPYC)."]}